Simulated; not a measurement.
{"property": "nucleation of a metal on a surface: a small cluster, flat against heaped", "metal": "Ti", "atoms": 4, "substrate": "β-Si₃N₄(10-10) with 4.5 NH₂ and 4.5 NH per nm²", "series": ["Ti clusters on β-Si₃N₄(10-10) with 4.5 NH₂ and 4.5 NH per nm², by the number of atoms", "Clusters of 4 atoms on β-Si₃N₄(10-10) with 4.5 NH₂ and 4.5 NH per nm², by the metal", "Clusters of 4 Ti atoms, by the substrate"], "slab": "The slab was cut from the bulk crystal, with six planes of Si. Its lowest layers are held at the bulk's places, and their cut bonds are capped with H. Its top was annealed with the learned potential PET-MAD-S 1.6, and r²SCAN+rVV10 then chose among several forms. Its cell has 120 atoms.", "method": "Plane-wave PAW DFT, with a dipole correction, a 2×2 k-mesh and 0.03 eV of Gaussian smearing, from which the energies are extrapolated to none. r²SCAN+rVV10 (cutoff 510 eV) chose the structures. PBEsol (510 eV) and rev-vdW-DF2 (510 eV) relaxed those again wherever they give a value, with no wider search. All are on r²SCAN+rVV10's lattice. HSE06+D3(BJ) (510 eV) gives single points on r²SCAN+rVV10's structures. In the DFT code each final energy had a search for lower electronic states with collinear spins, which doesn't try every magnetic order. There is no spin–orbit, zero-point or thermal term, and no vibrations were calculated. The free atom is in each method's lowest state, which needn't be the real atom's.", "search": "The learned potentials PET-MAD-S v1.6.0 and PET-OMat-S v1.0.0 (with D3) and a third one relaxed 510 random, grown and altered starts, and any that split or came within 4.3 Å of its periodic image was dropped. r²SCAN+rVV10 at 450 eV on a 1×1 k-mesh shifted off Γ began to relax 20 of their low structures, and went on with 4, of which 3 had the full settings. A potential also chose some of the relaxations' steps, but every structure here ends on DFT's own forces (at most 0.06 eV/Å, or 0.08 in the other relaxed methods).", "definitions": "A cluster is heaped if an atom sits on top of others, or stands over 1.2 Å above one and clearly further from the slab, so an upright one counts. Any other is called flat, and can be tilted, puckered or even three-dimensional. Either may be a saddle. One under which a bond of the slab has parted counts apart, as reacted. Reactions, alloying and defects weren't searched for. But for their difference, the energies are of the lower of flat and heaped, and a positive binding is a gain.", "known_errors": "This method missed our own marks against measurements. In r²SCAN+rVV10, dimers' binding on metals had a median error of 47% (0.09 eV; always guessing the measured median gives 34%), too strong in 6 of 14, with the right sign in 10 of 11 changes over 0.1 eV. Lone atoms' binding, nearly all on metals, had a median error of 26% (0.53 eV; always guessing the measured median gives 15%), too strong in 21 of 26, with the right sign in 48 of 62 changes over 0.1 eV. Whether the flat cluster of six is the lower gave the observed wetting in 50 of 59 pairs, and wrongly said 'wets' in 9 and 'does not wet' in 0, while guessing that metals alone are wetted gets 50. No nitride, silica or passivated face was among these. A search of twice the effort from another seed, on 25 random pairs of this sort, ended over 0.1 eV lower for 8 of 129 structures and as much higher for 1 (by at most 1.2 eV, or 11% of that one's binding against free atoms). It found 6 forms that the first hadn't, and missed 3. With a denser mesh (and a metal one layer thicker) or a wider sheet, the binding per atom of 12 clusters of four against free atoms moved by at most 0.09 eV (2%). Heaped less flat moved by at most 0.11 eV (10% of its mean size), but for one case whose new search missed the lowest heap, by 2.0 eV.", "doubts": ["Some of these results are doubtful; see the notes after them."], "note": "Its flat form's atoms differ in height by 1.6 Å, so that form isn't a level layer.", "energies_eV": {"heaped less flat, for the whole cluster (positive if flat is lower)": {"r²SCAN+rVV10": -0.43, "PBEsol": 0.06, "rev-vdW-DF2": -0.09, "HSE06+D3(BJ)": -0.2}, "binding per atom, against lone adatoms": {"r²SCAN+rVV10": 1.34, "PBEsol": 1.89, "rev-vdW-DF2": 1.71, "HSE06+D3(BJ)": 1.1}, "binding of the last atom, against a lone adatom": {"r²SCAN+rVV10": 1.95, "PBEsol": 2.53, "rev-vdW-DF2": 2.32}, "energy per atom over the bulk metal": {"r²SCAN+rVV10": 2.06, "PBEsol": 2.11, "rev-vdW-DF2": 2.02}, "binding per atom, against free atoms": {"r²SCAN+rVV10": 2.81, "PBEsol": 3.72, "rev-vdW-DF2": 3.36, "HSE06+D3(BJ)": 2.57}, "binding against two clusters, of 2 and 2 atoms": {"r²SCAN+rVV10": 3.49, "PBEsol": 2.38, "rev-vdW-DF2": 3.37, "HSE06+D3(BJ)": 2.68}}, "agreement_on_the_sign": {"heaped less flat, for the whole cluster (positive if flat is lower)": "the methods disagree", "binding per atom, against lone adatoms": "all 4 methods agree"}, "reacted_over_the_lowest_intact_in_r²SCAN+rVV10_eV": -4.07, "structures_in_r²SCAN+rVV10": {"surface_cell_ang": [[11.56, 0.0], [-1.57, 11.45]], "flat": {"shape": "planar", "raised_atoms": 0, "distances_between_neighbours_ang": [2.44, 2.48, 2.51, 2.69, 2.77], "each_atom's_nearest_in_the_slab_ang": ["N 2.17", "N 2.17, H 2.36", "N 2.19, N 2.27, Si 2.51", "N 2.28, N 2.41, N 2.56, H 2.62"], "heights_over_the_clean_slab's_highest_atom_but_H_ang": [1.08, -0.39, 1.04, -0.5], "largest_move_of_a_slab_atom_but_H_ang": 1.69, "bader_charge_e": 1.65, "atoms'_Hirshfeld_moments_muB": [0.7, 0.5, -1.5, 2.0], "moment_of_the_cell_muB": 2.0, "highest_filled_and_lowest_empty_level_on_the_mesh_from_the_vacuum_eV": [-2.82, -2.13], "binding_within_the_cluster_lifted_off_and_frozen_eV": 6.04, "binding_of_that_frozen_cluster_to_the_slab_eV": 4.78, "distance_to_its_periodic_image_ang": 7.4, "atoms_from_its_middle_ang": ["Ti -0.40 0.87 0.78", "Ti 0.33 -0.92 -0.70", "Ti 2.21 -0.07 0.73", "Ti -2.15 0.11 -0.81"], "nearest_slab_atoms_ang": ["N 0.85 -0.44 -2.75", "N -0.25 2.81 -0.19", "N 3.00 1.75 -0.19", "N 4.02 -1.07 -0.20", "N -1.83 -1.31 -2.56", "H -1.27 -2.01 -2.06", "N -1.40 1.47 -2.65", "Si 2.00 0.89 -1.58", "N -4.01 0.61 -2.50", "H 0.65 3.22 0.07", "H 2.70 2.58 0.31", "H -0.98 3.45 0.11", "H 4.84 -0.53 0.09", "H 4.01 1.79 -0.28", "Si -0.74 -0.07 -3.21", "H 4.24 -2.01 0.13", "H -4.66 1.08 -1.87", "N 0.34 -3.17 -2.52", "Si 1.43 -1.97 -3.21", "H 0.80 -3.70 -1.79", "Si -3.00 1.85 -3.21", "Si -0.28 2.65 -1.97"]}, "heaped": {"shape": "three-dimensional", "raised_atoms": 1, "distances_between_neighbours_ang": [2.49, 2.49, 2.59, 2.61, 2.63, 2.67], "each_atom's_nearest_in_the_slab_ang": ["N 2.20", "N 2.23, N 2.46", "N 2.09, N 2.24, H 2.40", "H 3.65"], "heights_over_the_clean_slab's_highest_atom_but_H_ang": [0.94, -0.58, 0.9, 1.99], "largest_move_of_a_slab_atom_but_H_ang": 1.5, "bader_charge_e": 1.43, "atoms'_Hirshfeld_moments_muB": [1.3, 0.7, 0.3, 1.6], "moment_of_the_cell_muB": 4.0, "highest_filled_and_lowest_empty_level_on_the_mesh_from_the_vacuum_eV": [-2.91, -2.17], "binding_within_the_cluster_lifted_off_and_frozen_eV": 6.81, "binding_of_that_frozen_cluster_to_the_slab_eV": 4.43, "distance_to_its_periodic_image_ang": 9.0, "atoms_from_its_middle_ang": ["Ti -0.96 1.21 0.13", "Ti -0.28 -0.65 -1.39", "Ti 1.59 0.42 0.09", "Ti -0.36 -0.97 1.17"], "nearest_slab_atoms_ang": ["N 2.25 2.28 -0.61", "N -0.99 3.21 -0.76", "N 0.29 0.26 -3.35", "N 3.35 -0.70 -0.75", "H 2.82 -1.55 -0.54", "N -0.13 -2.50 -3.02", "Si 1.35 1.38 -2.19", "H -2.77 -0.39 -2.15", "N -2.35 -0.62 -3.05", "H -0.24 3.74 -0.31", "Si 0.89 -1.29 -3.78", "H 3.24 2.43 -0.80", "H -1.86 3.72 -0.51", "H 0.46 -3.11 -2.45", "H 1.85 3.18 -0.37", "Si -1.35 0.62 -3.74", "H 4.24 -0.75 -0.26", "Si 3.50 -0.48 -2.51", "Si -0.83 3.31 -2.53"]}, "reacted": {"shape": "three-dimensional", "distances_between_neighbours_ang": [2.52, 2.58, 2.72, 2.75, 2.76, 2.85], "each_atom's_nearest_in_the_slab_ang": ["H 1.92, H 1.94, N 2.10, N 2.25", "H 1.95, N 2.05, N 2.12", "H 1.91, N 2.28, N 2.29", "H 1.95, H 2.03"], "heights_over_the_clean_slab's_highest_atom_but_H_ang": [0.95, 0.88, -0.53, 1.96], "slab_bonds_parted": {"H–N": 2}, "largest_move_of_a_slab_atom_but_H_ang": 0.21, "bader_charge_e": 3.01, "atoms'_Hirshfeld_moments_muB": [-1.2, 1.3, 1.5, 2.0], "moment_of_the_cell_muB": 4.0, "highest_filled_and_lowest_empty_level_on_the_mesh_from_the_vacuum_eV": [-2.91, -2.01], "distance_to_its_periodic_image_ang": 9.1, "atoms_from_its_middle_ang": ["Ti -0.46 1.64 0.13", "Ti 1.69 -0.09 0.07", "Ti -0.73 -0.63 -1.34", "Ti -0.50 -0.92 1.14"], "nearest_slab_atoms_ang": ["H -1.75 0.22 0.03", "H 0.57 0.68 1.46", "N 3.53 -0.29 -0.81", "N 1.43 1.84 -0.75", "N -0.77 3.67 -0.77", "N 0.03 -1.94 -3.04", "N -2.16 -0.05 -3.04", "H 0.55 -2.49 -2.35", "H 4.21 0.17 -0.21", "H -2.81 0.41 -2.40", "H -0.03 4.20 -0.30", "N 0.51 0.80 -3.20", "H 2.04 2.51 -0.26", "H -1.65 4.15 -0.51", "Si -1.11 1.18 -3.71", "Si 1.11 -0.75 -3.73", "Si 3.75 0.06 -2.45", "Si 1.58 1.99 -2.44"]}}, "states_in_HSE06+D3(BJ)": {"flat": {"moment_of_the_cell_muB": 2.0, "highest_filled_and_lowest_empty_level_on_the_mesh_from_the_vacuum_eV": [-2.98, -1.84]}, "heaped": {"moment_of_the_cell_muB": 4.0, "highest_filled_and_lowest_empty_level_on_the_mesh_from_the_vacuum_eV": [-2.94, -1.96]}, "clean slab": {"band_edges_from_the_vacuum_on_a_2x2_mesh_through_Gamma_eV": [-5.44, -0.76]}, "D3's_part_of_heaped_less_flat_which_can_jump_with_coordination_eV": 0.28}, "lone_adatom": {"binding_against_the_free_atom_eV": {"r²SCAN+rVV10": 1.47, "PBEsol": 1.83, "rev-vdW-DF2": 1.65, "HSE06+D3(BJ)": 1.46}, "in_r²SCAN+rVV10": {"each_atom's_nearest_in_the_slab_ang": ["N 2.26, N 2.40, N 2.47, H 2.54, H 2.55"], "heights_over_the_clean_slab's_highest_atom_but_H_ang": [-0.46], "largest_move_of_a_slab_atom_but_H_ang": 0.8, "bader_charge_e": 0.37, "atoms'_Hirshfeld_moments_muB": [3.0], "moment_of_the_cell_muB": 4.0, "highest_filled_and_lowest_empty_level_on_the_mesh_from_the_vacuum_eV": [-2.23, -1.64]}}, "free_atom's_unpaired_electrons": {"r²SCAN+rVV10": 4.0, "PBEsol": 4.0, "rev-vdW-DF2": 3.5, "HSE06+D3(BJ)": 2.0}, "bulk_metal_cohesive_energy_eV": {"r²SCAN+rVV10": 4.88, "PBEsol": 5.82, "rev-vdW-DF2": 5.38}, "clean_slab_in_r²SCAN+rVV10": {"band_edges_from_the_vacuum_on_a_2x2_mesh_through_Gamma_eV": [-4.8, -0.71]}, "other_runs": "Those of the lone adatom, the clean slab and the other references are in this pair's record of two atoms, and each smaller cluster's in its own.", "notes_on_the_results": {"doubts": ["Under the lone adatom, a slab atom over 4.5 Å away moved by 0.8 Å, so its energy may include a change of the surface itself.", "Under the flat cluster of 3, a slab atom over 4.5 Å away moved by 1.9 Å, so its energy may include a change of the surface itself.", "Under the heaped cluster of 3, a slab atom over 4.5 Å away moved by 1.0 Å, so its energy may include a change of the surface itself.", "Under the flat cluster, a slab atom over 4.5 Å away moved by 1.4 Å, so its energy may include a change of the surface itself.", "With 2, 3 and 4 Ti a reacted structure lies lower in r²SCAN+rVV10, so the intact ones that the energies use are only metastable."]}, "run_times": ["relaxations with a learned potential, and not DFT, 5 runs (124 atoms): 1 to 35 s each on one shared H100.", "search for a cluster's structures on the learned potential PET-MAD-S v1.6.0 (124 atoms): 1,803 s on 8 vCPUs (AMD EPYC).", "search for a cluster's structures on the learned potential PET-OMat-S v1.0.0 (124 atoms): 1,654 s on 8 vCPUs (AMD EPYC).", "r²SCAN+rVV10 points of a first look at a cluster (first steps chosen on PET-MAD-S v1.6.0, corrected to them), in the DFT code, 8 runs (124 atoms): 24 to 35 s each on one H100.", "r²SCAN+rVV10 points of a first look at a cluster (first steps chosen on PET-OMat-S v1.0.0, corrected to them), in the DFT code, 5 runs (124 atoms): 21 to 27 s each on one H100.", "r²SCAN+rVV10 points of a first look at a cluster, in the DFT code, 7 runs (124 atoms): 12 to 18 s each on one H100.", "r²SCAN+rVV10 points that relax a cluster (first steps chosen on PET-OMat-S v1.0.0, corrected to them), in the DFT code (124 atoms): 56 s on one H100.", "r²SCAN+rVV10 points that relax a cluster (first steps chosen on PET-MAD-S v1.6.0, corrected to them), in the DFT code (124 atoms): 39 s on one H100.", "r²SCAN+rVV10 points that relax a cluster, in the DFT code, 2 runs (124 atoms): 24 to 31 s each on one H100.", "r²SCAN+rVV10 points that relax a cluster, with the search for lower states (first steps chosen on PET-OMat-S v1.0.0, corrected to them), in the DFT code (124 atoms): 74 s on one H100.", "r²SCAN+rVV10 points that relax a cluster, with the search for lower states, in the DFT code, 2 runs (124 atoms): 45 to 145 s each on one H100.", "PBEsol points that relax a cluster, with the search for lower states (first steps chosen on PET-OMat-S v1.0.0, corrected to them), in the DFT code (124 atoms): 50 s on one H100.", "rev-vdW-DF2 points that relax a cluster, with the search for lower states (first steps chosen on PET-OMat-S v1.0.0, corrected to them), in the DFT code (124 atoms): 97 s on one H100.", "HSE06+D3(BJ) single point of a cluster on its slab, with the search for lower states, in the DFT code, 2 runs (124 atoms): 168 to 186 s each on one H100.", "r²SCAN+rVV10 single points of a cluster lifted off its slab, with the search for lower states, in the DFT code, 2 runs (4 atoms): 15 to 29 s each on one H100.", "PBEsol points that relax a cluster, with the search for lower states, in the DFT code (124 atoms): 35 s on one H100.", "rev-vdW-DF2 points that relax a cluster, with the search for lower states, in the DFT code (124 atoms): 52 s on one H100."]}